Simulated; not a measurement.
{"material": "amorphous Sr₅₁Si₄₉ oxynitride with 24% N", "family": "silicate, aluminate and oxynitride glasses", "design": {"Al": 0, "Mg": 0, "Sr": 51, "La": 0, "Y": 0, "Sc": 0, "Ta": 0, "Ti": 0, "nitrogen": 24}, "nominal_atomic_percent": {"Sr": 21.89, "Si": 21.03, "O": 43.39, "N": 13.7}, "method": "One small cell of this glass, which a learned potential quenched from the melt. r²SCAN in the DFT code relaxed the atoms without spin, in a cell whose volume the potential had set, and HSE06 was run on the result. A gap lies between a cell's highest filled and lowest empty levels at Γ, so tail and defect states count. The formation energy is from the elements' crystals and O₂ and N₂ molecules, with no correction. The quench is many orders of magnitude faster than any real melt's, and the glass has no hydrogen or pores, so a deposited film may be denser or lighter. This composition may crystallise, unmix or lose nitrogen when it is really melted.", "check_against_measurements": "None of these values has been checked against measurements.", "atoms_in_the_cell": {"N": 12, "O": 34, "Si": 17, "Sr": 18}, "shows_crystalline_order": false, "formation_energy_ev_per_atom": -2.631, "r2scan_gap_ev": 2.993, "hse06_gap_ev": 3.839, "relaxation": {"converged": true, "steps": 6, "energy_change_ev": -0.125, "largest_force_left_ev_per_angstrom": 0.041}, "structure_from_the_learned_potential": {"cubic_cell_side_angstrom": 10.703, "positions_angstrom": {"N": [[1.341, 5.535, 6.839], [10.307, 5.493, 1.668], [7.782, 8.675, 0.692], [0.15, 7.972, 5.863], [6.911, 6.337, 2.362], [1.105, 2.988, 8.071], [1.935, 3.087, 5.35], [8.217, 6.081, 10.513], [8.714, 4.626, 3.852], [5.593, 7.698, 0.141], [0.507, 5.913, 4.146], [7.819, 2.745, 5.896]], "O": [[5.218, 6.698, 5.387], [3.896, 7.208, 7.581], [5.344, 1.923, 4.699], [9.936, 8.84, 2.602], [1.659, 1.439, 10.322], [9.869, 9.155, 8.084], [6.182, 4.435, 9.929], [3.232, 3.462, 9.809], [10.34, 7.918, 0.257], [3.807, 8.749, 2.114], [6.13, 1.013, 7.101], [5.37, 3.568, 6.811], [0.127, 5.645, 9.777], [7.726, 3.886, 1.363], [2.863, 3.624, 2.827], [3.131, 8.987, 10.349], [10.243, 0.056, 6.1], [1.846, 1.17, 3.414], [1.666, 9.772, 7.38], [5.205, 1.864, 1.867], [8.164, 5.556, 6.36], [0.242, 3.261, 3.054], [3.182, 6.529, 0.748], [8.582, 3.198, 9.796], [2.686, 7.11, 5.052], [3.327, 1.272, 8.263], [6.023, 10.504, 10.109], [7.736, 9.333, 4.602], [10.119, 3.783, 6.153], [6.807, 8.478, 8.59], [9.716, 10.587, 0.622], [7.484, 1.499, 3.052], [6.094, 3.9, 3.296], [4.282, 9.17, 5.765]], "Si": [[10.362, 4.833, 3.21], [2.307, 2.288, 9.04], [9.401, 9.066, 1.094], [8.607, 4.183, 5.564], [7.101, 7.054, 0.855], [1.136, 6.607, 5.544], [6.583, 8.973, 10.128], [7.411, 4.768, 2.745], [1.058, 3.871, 6.579], [0.186, 9.392, 6.786], [9.934, 6.269, 0.269], [3.977, 7.582, 5.994], [3.954, 7.98, 0.657], [6.057, 2.198, 3.217], [6.223, 2.328, 6.125], [7.706, 4.401, 10.48], [1.742, 2.794, 3.688]], "Sr": [[7.614, 1.186, 0.709], [9.547, 1.984, 7.654], [9.458, 0.322, 3.837], [8.922, 7.332, 4.285], [2.723, 0.685, 5.823], [4.037, 4.508, 4.936], [2.469, 5.739, 9.032], [7.708, 9.886, 6.837], [1.482, 7.418, 2.456], [0.228, 3.338, 0.331], [4.396, 4.394, 1.15], [6.136, 5.998, 7.74], [4.231, 9.652, 8.264], [5.716, 8.495, 3.692], [0.884, 9.881, 9.715], [9.781, 6.629, 7.844], [5.344, 2.329, 8.977], [3.226, 0.517, 1.476]]}}, "structure_relaxed_by_dft": {"cubic_cell_side_angstrom": 10.703, "positions_angstrom": {"N": [[1.359, 5.523, 6.849], [10.326, 5.526, 1.678], [7.766, 8.67, 0.708], [0.153, 7.946, 5.89], [6.92, 6.336, 2.368], [1.087, 2.963, 8.063], [1.934, 3.097, 5.326], [8.221, 6.071, 10.506], [8.737, 4.633, 3.848], [5.583, 7.689, 0.143], [0.538, 5.88, 4.155], [7.823, 2.748, 5.868]], "O": [[5.233, 6.734, 5.361], [3.913, 7.206, 7.552], [5.371, 1.908, 4.699], [9.932, 8.891, 2.583], [1.631, 1.44, 10.315], [9.868, 9.143, 8.09], [6.188, 4.405, 9.928], [3.197, 3.47, 9.808], [10.317, 7.921, 0.244], [3.806, 8.792, 2.094], [6.179, 1.042, 7.116], [5.358, 3.575, 6.796], [0.146, 5.646, 9.797], [7.714, 3.878, 1.358], [2.879, 3.575, 2.803], [3.115, 8.929, 10.318], [10.326, 0.054, 6.121], [1.824, 1.162, 3.408], [1.676, 9.714, 7.433], [5.214, 1.876, 1.889], [8.169, 5.559, 6.348], [0.255, 3.27, 3.02], [3.191, 6.522, 0.803], [8.613, 3.21, 9.798], [2.691, 7.102, 5.056], [3.323, 1.271, 8.272], [6.04, 10.511, 10.105], [7.743, 9.316, 4.662], [10.122, 3.793, 6.146], [6.781, 8.469, 8.587], [9.673, 10.577, 0.543], [7.49, 1.474, 3.045], [6.118, 3.901, 3.317], [4.245, 9.188, 5.744]], "Si": [[10.374, 4.839, 3.209], [2.289, 2.28, 9.035], [9.394, 9.077, 1.075], [8.616, 4.186, 5.557], [7.084, 7.048, 0.859], [1.146, 6.596, 5.55], [6.569, 8.971, 10.12], [7.428, 4.767, 2.747], [1.06, 3.863, 6.575], [0.2, 9.363, 6.814], [9.935, 6.274, 0.271], [3.989, 7.599, 5.971], [3.939, 7.976, 0.669], [6.078, 2.2, 3.231], [6.229, 2.342, 6.124], [7.708, 4.394, 10.475], [1.741, 2.784, 3.672]], "Sr": [[7.608, 1.206, 0.718], [9.517, 1.999, 7.652], [9.424, 0.3, 3.907], [8.938, 7.329, 4.266], [2.572, 0.684, 5.844], [4.005, 4.531, 4.917], [2.48, 5.798, 9.032], [7.712, 9.881, 6.868], [1.478, 7.424, 2.488], [0.283, 3.392, 0.324], [4.405, 4.372, 1.16], [6.132, 5.977, 7.686], [4.197, 9.641, 8.236], [5.728, 8.573, 3.702], [0.891, 9.866, 9.723], [9.773, 6.612, 7.856], [5.331, 2.322, 8.958], [3.219, 0.553, 1.514]]}}, "run_times": ["a learned potential's quench at 7 K/ps in LAMMPS, 4 melts to a run, 4 runs (396 to 403 atoms): 2,720 to 3,176 s each on 4 vCPUs (AMD EPYC, Intel Xeon).", "a learned potential's quench of 6 small cells in LAMMPS (77 atoms): 210 s on 4 vCPUs (AMD EPYC).", "r²SCAN relaxation, 6 runs (77 to 84 atoms): 20 to 82 s each on 16 vCPUs (AMD EPYC).", "r²SCAN single point, 6 runs (77 to 84 atoms): 5 to 28 s each on 16 vCPUs (AMD EPYC, Intel Xeon).", "HSE06 single point, 6 runs (77 to 84 atoms): 13 to 31 s each on 16 vCPUs (AMD EPYC, Intel Xeon)."]}